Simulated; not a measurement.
{"material": "Fd-3m Lu₂Sn₂O₇(110) on Fm-3m PbS(110)", "family": "junctions of semiconductors and insulators", "design": {"substrate": "PbS", "film": "Lu2Sn2O7", "fit": 1}, "method": "One abrupt interface between two stoichiometric slabs in vacuum, at 0 K, with the film strained to the substrate. Indices are on the axes of each space group's standard setting. Each crystal was relaxed beforehand in r²SCAN+rVV10 in VASP. The learned potential PET-MAD ranked its faces and endings, and with D3 chose the arrangement, and but for magnetic metals and some other magnets set the film's thinning and inner displacements and each slab's far face, which DFT holds as they are. r²SCAN+rVV10 in our DFT code (PAW, 480 eV, dipole correction) relaxed up to 6 Å on each side of the interface, and the same atoms of each slab alone, for up to three pairs of endings. The values are those of the pair with the highest work of separation less the cost of its two cuts, which is the potential's less what the bare slabs gain in DFT. Band edges are those of the unstrained bulk crystals in HSE06, plus any spin–orbit shift, lined up by the atoms' potentials in each slab's middle, and followed to the interface along any field there. The spin–orbit shifts of PbS are HSE06's own, on that build. They're how far the whole zone's edges move, against the mean potential, when the coupling is turned on. The spin–orbit shifts of Lu₂Sn₂O₇ are from r²SCAN in VASP.", "check_against_measurements": {"summary": "The valence offsets were compared with published measurements on 103 pairs, whatever face was measured, and the conduction offsets on 40, many of them derived from measured gaps. They were 0.91 and 0.93 eV off (root mean square). Half of the valence offsets were within 0.38 eV, but 19 missed by over 1 eV, and the worst by 3.9 eV. Sorted afterwards, those with a face that is said to be made neutral by a partly filled plane, or with a warning of a field, did no better than predicting no change, and those with a gap of over 6 eV were about 1.2 eV off. The work and the dipole are unchecked. About a fifth of the library was added after this comparison: most of its magnets, ordered alloys and semimetals, every crystal of over 24 atoms, and those with Pr, Nd or a noble gas.", "properties": {"valence offset": {"bar": "missed, with a mean error in a change of 0.92 eV, against a bar of 0.35 and 1.76 for predicting no change", "least_change_taken_as_resolved": "0.95 eV"}, "conduction offset": {"bar": "missed, with a mean error in a change of 0.70 eV, against a bar of 0.35 and 1.42 for predicting no change", "least_change_taken_as_resolved": "0.95 eV"}}}, "known_limit": "Where our DFT code holds a lanthanide's 4f shell in the core, it uses pslibrary's PAW files with an added f projector. That projector was set by agreement with VASP, so a repeat in VASP isn't wholly independent. Our DFT code often warns that a k-mesh, which is shifted off Γ, lacks the crystal's symmetry. For 107 bulk crystals with that warning, the HSE06 gaps were within 0.1 eV of VASP's. Its effect on the slabs is untested.", "warnings": ["The 4f electrons of Lu are held in the core, as for a trivalent atom, by pslibrary's PAW files with an added f projector that was set by agreement with VASP.", "Nothing tests how far the two crystals would react in time, or whether this interface could be grown. Other faces, endings or oxygen contents can give very different values."], "caution": "Some of these results are doubtful; see the notes after them.", "substrate": {"formula": "PbS", "space_group": "Fm-3m", "lattice_lengths_A": [5.944, 5.944, 5.944], "face": "(110)", "cells_in_the_ending": 1, "outer_planes_before_relaxing": "PbS, PbS at 2.1 Å", "on_the_relaxed_bare_face": "each element's outermost atom lies at a depth of 0.0 Å for Pb and 0.1 Å for S", "hse06_gap_eV": 0.3, "r2scan_rvv10_gap_without_spin_orbit_coupling_eV": 0.59, "spin_orbit_coupling_included": true, "bare_ionisation_energy_eV": 4.57, "bare_electron_affinity_eV": 4.26}, "film": {"formula": "Lu2Sn2O7", "space_group": "Fd-3m", "lattice_lengths_A": [10.24, 10.24, 10.24], "face": "(110)", "cells_in_the_ending": 1, "outer_planes_before_relaxing": "LuSnO₂, O₂ at 0.5 Å, Lu₂Sn₂O₆ at 2.0 Å (the cut goes through a plane of Lu₂Sn₂O₄, and leaves it partly filled, with LuSnO₂)", "on_the_relaxed_bare_face": "each element's outermost atom lies at a depth of 0.0 Å for O, 0.1 Å for Sn and 0.3 Å for Lu", "note": "The lattice lengths are the unstrained crystal's, and the bare levels the strained film's.", "hse06_gap_eV": 4.45, "r2scan_rvv10_gap_without_spin_orbit_coupling_eV": 3.46, "spin_orbit_coupling_included": true, "bare_ionisation_energy_eV": 7.27, "bare_electron_affinity_eV": 2.82}, "fit": "1 cell of Lu₂Sn₂O₇(110) on 3 of PbS(110), with [1-10] along [1-1-2], in 75.0 Å² and 176 atoms; the film is strained by +0.5% and +0.5% in the plane and −0.2% along its normal", "values": {"valence_offset_eV": -2.62, "conduction_offset_eV": 1.53, "work_of_separation_J_per_m2": 0.6, "shortest_distance_across_A": 2.32, "interface_dipole_eV": 0.08, "alignment": "straddling (type I), with the lower conduction edge in PbS and the higher valence edge in PbS"}, "standard_errors": {}, "definitions": {"valence_offset_eV": "The film's valence edge less the substrate's.", "conduction_offset_eV": "The film's conduction edge less the substrate's.", "work_of_separation_J_per_m2": "The energy to part the interface into two relaxed slabs, with the film still strained.", "shortest_distance_across_A": "The shortest distance between an atom of the substrate and one of the film.", "interface_dipole_eV": "How far joining raises the film's levels against the substrate's, from where a common vacuum level puts them."}, "search": ["the learned potential PET-MAD, with D3's dispersion, relaxed 32 placings, and has a work of separation of 0.59 J/m² for this one", "PbS ends, before relaxing and in one cell of its face, in PbS, PbS at 2.1 Å", "Lu₂Sn₂O₇ ends, before relaxing and in one cell of its face, in LuSnO₂, O₂ at 0.5 Å, Lu₂Sn₂O₆ at 2.0 Å (the cut goes through a plane of Lu₂Sn₂O₄, and leaves it partly filled, with LuSnO₂)"], "other_endings": [], "bonding": "shortest distance across 2.32 Å (O–Pb, the film's atom first); contacts within 1.17 times their covalent radii and 0.7 Å of both atoms' shortest: O–Pb 1.3 per nm² at 2.32 Å, Sn–S 1.3 per nm² at 2.46 Å, Lu–Pb 1.3 per nm² at 3.37 Å", "structure": {"cell_A": [[4.203, 5.944, 0.0], [-8.407, 5.944, 0.0], [0.0, 0.0, 56.0]], "symbols": "Pb S Pb S Pb S Pb S Pb S Pb S Pb S Pb S Pb S Pb S Pb S Pb S Pb S Pb S Pb S Pb S Pb S Pb S Pb S Pb S Pb S Pb S Pb S Pb S Pb S Pb S Pb S Pb S Pb S Pb S Pb S Pb S Pb S O O Lu Sn O O Lu Lu Sn Sn O O O O O O O O O O Lu Lu Sn Sn O O O O Lu Lu Sn Sn O O O O O O O O O O Lu Lu Sn Sn O O O O Lu Lu Sn Sn O O O O O O O O O O Lu Lu Sn Sn O O O O Lu Lu Sn Sn O O O O O O O O O O Lu Lu Sn Sn O O O O Lu Lu Sn Sn O O O O O O O O Lu Sn O O", "substrate_atoms": 66, "positions_from_the_learned_potential_A": [[-4.2, 6.17, 7.29], [-4.21, 8.83, 7.36], [-2.1, 8.96, 9.2], [-2.1, 5.98, 9.14], [-4.2, 6.03, 11.51], [-4.2, 8.81, 11.54], [-2.1, 8.92, 13.53], [-2.1, 5.94, 13.53], [-4.2, 5.94, 15.63], [-4.2, 8.92, 15.63], [-2.1, 8.92, 17.73], [-2.1, 5.94, 17.73], [-4.2, 5.94, 19.84], [-4.2, 8.92, 19.84], [-2.1, 8.92, 21.94], [-2.1, 5.94, 21.94], [-4.23, 6.04, 24.02], [-4.2, 8.84, 23.95], [-1.93, 8.95, 26.24], [-1.9, 6.01, 26.36], [-4.17, 6.01, 28.31], [-4.31, 8.89, 27.97], [0.0, 0.22, 7.29], [-0.0, 2.88, 7.36], [2.1, 3.02, 9.2], [-6.3, 5.98, 9.14], [-0.0, 0.08, 11.51], [0.0, 2.87, 11.54], [2.1, 2.97, 13.53], [-6.3, 5.94, 13.53], [0.0, 0.0, 15.63], [-0.0, 2.97, 15.63], [2.1, 2.97, 17.73], [-6.3, 5.94, 17.73], [0.0, 0.0, 19.84], [-0.0, 2.97, 19.84], [2.1, 2.97, 21.94], [-6.3, 5.94, 21.94], [-8.39, 5.95, 23.96], [-0.02, 2.88, 23.92], [1.89, 2.96, 26.19], [-6.31, 5.98, 26.13], [-0.08, 0.08, 27.98], [-0.04, 2.82, 28.16], [0.0, 6.17, 7.29], [-0.0, 8.83, 7.36], [-2.1, 3.02, 9.2], [2.1, 5.98, 9.14], [-0.0, 6.03, 11.51], [0.0, 8.81, 11.54], [-2.1, 2.97, 13.53], [2.1, 5.94, 13.53], [-0.0, 5.94, 15.63], [-4.2, 2.97, 15.63], [-2.1, 2.97, 17.73], [2.1, 5.94, 17.73], [-0.0, 5.94, 19.84], [-4.2, 2.97, 19.84], [-2.1, 2.97, 21.94], [2.1, 5.94, 21.94], [-0.04, 6.0, 24.0], [-0.03, 8.85, 23.96], [-2.09, 3.04, 26.32], [2.0, 5.97, 26.3], [0.05, 6.15, 28.33], [0.05, 8.87, 28.18], [-4.51, 7.17, 48.71], [-2.51, 10.0, 48.71], [-6.7, 6.38, 48.41], [-4.41, 9.22, 48.52], [3.66, 5.32, 48.38], [1.95, 2.91, 48.38], [-1.52, 9.41, 46.72], [-3.62, 6.43, 46.72], [2.75, 6.29, 46.86], [0.74, 3.45, 46.86], [-5.88, 5.8, 46.62], [-1.64, 7.26, 46.66], [0.94, 5.44, 46.92], [-0.03, 1.66, 47.35], [-3.88, 8.85, 46.65], [-3.57, 4.17, 46.88], [3.68, 5.53, 45.22], [1.78, 7.39, 45.44], [-0.62, 3.99, 45.44], [1.76, 2.82, 45.23], [-0.46, 6.43, 45.13], [-6.64, 6.33, 44.73], [-4.67, 9.4, 44.92], [-2.59, 3.48, 45.2], [-4.52, 7.37, 44.61], [-2.65, 5.45, 44.69], [-0.27, 8.82, 44.68], [-2.71, 9.94, 44.61], [0.55, 3.45, 43.17], [2.68, 6.46, 43.16], [-3.54, 6.4, 43.13], [-1.46, 9.34, 43.13], [0.61, 5.67, 43.2], [0.59, 1.22, 43.09], [-5.36, 5.44, 43.1], [-1.76, 7.34, 43.12], [-1.8, 2.92, 43.25], [-5.44, 9.95, 43.15], [-2.67, 5.46, 41.58], [-4.47, 7.34, 41.58], [-2.67, 9.93, 41.58], [-0.28, 8.82, 41.58], [-6.73, 6.4, 41.34], [-0.42, 6.4, 41.34], [-2.52, 3.43, 41.34], [-4.62, 9.37, 41.34], [1.83, 7.34, 41.11], [3.63, 5.46, 41.11], [1.83, 2.87, 41.1], [-0.56, 3.98, 41.11], [-1.47, 9.37, 39.54], [-3.58, 6.4, 39.53], [2.73, 6.4, 39.54], [0.63, 3.43, 39.54], [-5.67, 5.65, 39.54], [-1.47, 7.15, 39.53], [0.93, 5.45, 39.54], [0.32, 1.41, 39.54], [-3.89, 8.83, 39.54], [-3.26, 3.97, 39.54], [3.63, 5.46, 37.96], [1.83, 7.34, 37.97], [-0.56, 3.98, 37.96], [1.83, 2.87, 37.97], [-0.42, 6.4, 37.73], [-6.73, 6.4, 37.73], [-4.62, 9.37, 37.73], [-2.52, 3.43, 37.73], [-4.47, 7.34, 37.49], [-2.67, 5.46, 37.49], [-0.28, 8.82, 37.49], [-2.67, 9.92, 37.49], [0.56, 3.46, 35.91], [2.68, 6.43, 35.94], [-3.54, 6.4, 35.95], [-1.46, 9.34, 35.94], [0.62, 5.66, 35.87], [0.58, 1.22, 35.98], [-5.37, 5.44, 35.97], [-1.75, 7.34, 35.94], [-1.8, 2.91, 35.82], [-5.41, 9.95, 35.9], [-2.66, 5.44, 34.39], [-4.5, 7.38, 34.45], [-2.71, 9.92, 34.44], [-0.26, 8.84, 34.4], [-6.64, 6.34, 34.38], [-0.48, 6.46, 33.98], [-2.58, 3.47, 33.88], [-4.66, 9.39, 34.11], [1.75, 7.37, 33.61], [3.68, 5.52, 33.8], [1.76, 2.82, 33.87], [-0.61, 4.01, 33.63], [-1.5, 9.43, 32.36], [-3.61, 6.41, 32.43], [2.72, 6.29, 32.21], [0.76, 3.45, 32.23], [-5.85, 5.81, 32.52], [-1.63, 7.27, 32.4], [0.92, 5.43, 32.03], [-0.04, 1.67, 31.78], [-3.89, 8.84, 32.33], [-3.55, 4.16, 32.2], [3.59, 5.38, 30.61], [-6.35, 8.76, 30.83], [-6.73, 6.44, 30.79], [-4.37, 9.25, 30.43], [-4.47, 6.94, 30.39], [-2.46, 10.14, 30.44]], "relaxed_positions_A": [[-4.2, 6.17, 7.29], [-4.21, 8.83, 7.36], [-2.1, 8.96, 9.2], [-2.1, 5.98, 9.14], [-4.2, 6.03, 11.51], [-4.2, 8.81, 11.54], [-2.1, 8.92, 13.53], [-2.1, 5.94, 13.53], [-4.2, 5.94, 15.63], [-4.2, 8.92, 15.63], [-2.1, 8.92, 17.73], [-2.1, 5.94, 17.73], [-4.2, 5.94, 19.84], [-4.2, 8.92, 19.84], [-2.1, 8.92, 21.94], [-2.1, 5.94, 21.94], [-4.22, 6.07, 24.0], [-4.2, 8.86, 23.96], [-1.94, 9.0, 26.22], [-1.91, 6.03, 26.31], [-4.14, 6.02, 28.3], [-4.29, 8.92, 27.99], [0.0, 0.22, 7.29], [-0.0, 2.88, 7.36], [2.1, 3.02, 9.2], [-6.3, 5.98, 9.14], [-0.0, 0.08, 11.51], [0.0, 2.87, 11.54], [2.1, 2.97, 13.53], [-6.3, 5.94, 13.53], [0.0, 0.0, 15.63], [0.0, 2.97, 15.63], [2.1, 2.97, 17.73], [-6.3, 5.94, 17.73], [0.0, 0.0, 19.84], [0.0, 2.97, 19.84], [2.1, 2.97, 21.94], [-6.3, 5.94, 21.94], [-8.39, 5.98, 23.95], [-0.02, 2.89, 23.93], [1.91, 3.02, 26.17], [-6.3, 6.01, 26.2], [-0.1, 0.16, 27.97], [-0.05, 2.91, 28.13], [0.0, 6.17, 7.29], [-0.0, 8.83, 7.36], [-2.1, 3.02, 9.2], [2.1, 5.98, 9.14], [-0.0, 6.03, 11.51], [0.0, 8.81, 11.54], [-2.1, 2.97, 13.53], [2.1, 5.94, 13.53], [0.0, 5.94, 15.63], [-4.2, 2.97, 15.63], [-2.1, 2.97, 17.73], [2.1, 5.94, 17.73], [0.0, 5.94, 19.84], [-4.2, 2.97, 19.84], [-2.1, 2.97, 21.94], [2.1, 5.94, 21.94], [-0.04, 6.03, 23.97], [-0.03, 8.86, 23.96], [-2.1, 3.1, 26.27], [2.02, 6.0, 26.25], [0.05, 6.16, 28.24], [0.05, 8.88, 28.15], [-4.51, 7.17, 48.67], [-2.51, 10.0, 48.67], [-6.7, 6.38, 48.36], [-4.41, 9.22, 48.47], [3.66, 5.32, 48.34], [1.95, 2.91, 48.34], [-1.52, 9.41, 46.67], [-3.63, 6.43, 46.67], [2.75, 6.28, 46.81], [0.74, 3.45, 46.81], [-5.88, 5.8, 46.58], [-1.64, 7.26, 46.62], [0.94, 5.43, 46.87], [-0.03, 1.66, 47.31], [-3.89, 8.85, 46.61], [-3.57, 4.17, 46.83], [3.68, 5.53, 45.18], [1.78, 7.39, 45.4], [-0.62, 3.99, 45.4], [1.76, 2.82, 45.18], [-0.46, 6.43, 45.09], [-6.64, 6.33, 44.68], [-4.67, 9.4, 44.87], [-2.6, 3.47, 45.15], [-4.52, 7.37, 44.57], [-2.65, 5.45, 44.64], [-0.27, 8.82, 44.64], [-2.71, 9.94, 44.57], [0.55, 3.45, 43.12], [2.68, 6.45, 43.12], [-3.54, 6.39, 43.09], [-1.46, 9.34, 43.08], [0.61, 5.66, 43.16], [0.59, 1.22, 43.05], [-5.37, 5.43, 43.05], [-1.76, 7.34, 43.07], [-1.8, 2.91, 43.2], [-5.44, 9.94, 43.11], [-2.67, 5.45, 41.53], [-4.47, 7.34, 41.53], [-2.67, 9.92, 41.53], [-0.28, 8.81, 41.53], [-6.73, 6.4, 41.3], [-0.42, 6.4, 41.29], [-2.52, 3.42, 41.3], [-4.63, 9.37, 41.3], [1.83, 7.34, 41.06], [3.63, 5.45, 41.06], [1.82, 2.87, 41.06], [-0.57, 3.98, 41.06], [-1.48, 9.37, 39.49], [-3.58, 6.4, 39.49], [2.73, 6.4, 39.49], [0.63, 3.42, 39.49], [-5.68, 5.65, 39.49], [-1.47, 7.14, 39.49], [0.93, 5.44, 39.49], [0.32, 1.41, 39.49], [-3.89, 8.82, 39.49], [-3.27, 3.97, 39.49], [3.63, 5.45, 37.92], [1.83, 7.34, 37.92], [-0.57, 3.98, 37.92], [1.82, 2.87, 37.92], [-0.42, 6.4, 37.68], [-6.73, 6.4, 37.68], [-4.63, 9.37, 37.68], [-2.52, 3.42, 37.68], [-4.47, 7.34, 37.45], [-2.67, 5.45, 37.45], [-0.28, 8.81, 37.45], [-2.67, 9.92, 37.45], [0.55, 3.45, 35.88], [2.68, 6.43, 35.92], [-3.54, 6.4, 35.91], [-1.47, 9.34, 35.9], [0.62, 5.66, 35.86], [0.57, 1.22, 35.98], [-5.39, 5.45, 35.94], [-1.74, 7.33, 35.93], [-1.77, 2.89, 35.79], [-5.43, 9.96, 35.87], [-2.65, 5.45, 34.37], [-4.51, 7.38, 34.43], [-2.71, 9.93, 34.41], [-0.26, 8.82, 34.37], [-6.65, 6.34, 34.36], [-0.47, 6.45, 33.94], [-2.59, 3.47, 33.86], [-4.66, 9.39, 34.09], [1.73, 7.38, 33.6], [3.68, 5.53, 33.82], [1.74, 2.81, 33.88], [-0.62, 4.02, 33.63], [-1.52, 9.44, 32.36], [-3.64, 6.42, 32.43], [2.72, 6.3, 32.22], [0.75, 3.44, 32.24], [-5.85, 5.81, 32.55], [-1.65, 7.28, 32.44], [0.93, 5.43, 32.09], [-0.01, 1.64, 31.8], [-3.9, 8.82, 32.32], [-3.58, 4.18, 32.21], [3.61, 5.37, 30.66], [-6.35, 8.75, 30.85], [-6.71, 6.42, 30.81], [-4.37, 9.26, 30.43], [-4.51, 6.91, 30.42], [-2.45, 10.15, 30.49]], "largest_force_eV_per_A": 0.027}, "notes_on_the_results": {"warnings": ["Spin–orbit coupling may close or invert PbS's gap, so its edges may be out by a few tenths of an eV.", "Lu₂Sn₂O₇'s bare levels, and so the dipole, are those of its partly filled plane, and may be far from a real surface's. So may the line-up, where the crystals hardly bond.", "The comparison with measurements had no search of the whole zone, and took every spin–orbit shift from r²SCAN, so it doesn't test how the edges of PbS are found here."]}, "run_times": ["structure search with the learned potential PET-MAD and D3 (176 atoms): 767 s on 16 vCPUs (AMD EPYC).", "r²SCAN+rVV10 potentials and edges of a bulk crystal in our DFT code (2 atoms): 5 s on 16 vCPUs (AMD EPYC).", "HSE06 band edges of a bulk crystal in our DFT code (2 atoms): 8 s on 16 vCPUs (AMD EPYC).", "r²SCAN+rVV10 potentials and edges of a bulk crystal in our DFT code (22 atoms): 13 s on 16 vCPUs (Intel Xeon).", "HSE06 band edges of a bulk crystal in our DFT code (22 atoms): 126 s on 60 vCPUs (AMD EPYC).", "r²SCAN+rVV10 relaxation of a slab in our DFT code, 2 runs (110 to 176 atoms): 286 to 2,163 s each on 16 vCPUs (AMD EPYC).", "r²SCAN+rVV10 single point of a slab in our DFT code, 2 runs (110 to 176 atoms): 400 to 1,279 s each on 16 vCPUs (AMD EPYC, Intel Xeon).", "r²SCAN+rVV10 relaxation of a slab in our DFT code (66 atoms): 114 s on 16 vCPUs (AMD EPYC).", "r²SCAN+rVV10 single point of a slab in our DFT code (66 atoms): 36 s on 16 vCPUs (AMD EPYC).", "HSE06 band edges of PbS, at listed points and over the zone, in our DFT code (2 atoms): 9 s on 16 vCPUs (AMD EPYC).", "HSE06 band edges of PbS over the zone, without and with spin–orbit coupling, each started from r²SCAN, in our DFT code (2 atoms): 54 s on 16 vCPUs (Intel Xeon).", "HSE06 band edges of Lu₂Sn₂O₇, at listed points and over the zone, in our DFT code (22 atoms): 23 s on 16 vCPUs (AMD EPYC)."]}